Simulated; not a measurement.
{"property": "how strain changes a point defect's energies", "host": "wurtzite AlN", "formula": "AlN", "defect": "Y on a site of Al paired with a vacancy of Al", "symbol": "Y_Al–v_Al", "method": "Plane-wave PAW DFT, in a supercell of 300 sites with one k-point at Γ, Gaussian smearing of 0.01 eV and no symmetry, at 0 K and without vibrations, dispersion or spin–orbit coupling. Each charge starts from its own lowest site, structure and spin, which a search of many sites, rebonded shapes and random moves had found in r²SCAN and HSE06, without strain and with an older build. HSE06 relaxed the atoms to 0.005 eV/Å without strain, and to 0.01 at each strain of the series. DD-r²SCAN and r²SCAN each moved the atoms again, without strain. Each method has its own lattice and elastic constants, and its cutoff's middle is 510 eV in HSE06, 570 eV in DD-r²SCAN and 570 eV in r²SCAN. DD-r²SCAN is a dielectric-dependent global hybrid on r²SCAN, whose 23.6% of exact exchange is the inverse of r²SCAN's optical permittivity. G₀W₀ gives only the slope of the host's gap, on r²SCAN's orbitals and lattice and among 6×6×2 k-points, and warned that its gap or screening isn't converged. Each relaxed cell was searched for lower electronic states, with an open shell's net spin held. A strained one starts from the unstrained structure and magnetic order, so another form may come lower under strain. Dipoles come from the stress less the perfect supercell's, averaged over the defect's own symmetry. Charged formation energies have Kumagai and Oba's correction, with r²SCAN's static permittivity and its slope in the strain. Their dipoles take the band edge's own slope, in place of the program's estimated offset.", "known_error": "Against measurements, and as a share of their mean size, HSE06 missed the volumes of 12 dopants in Si, Ge, GaAs and diamond by 20% on average, the pressure shifts of 16 levels in Si, Ge, GaAs and InP by 19%, and the traceless dipoles of 6 defects in Si and diamond by 26%, with every clear sign right. Most of those levels' shifts are largely the band's own. No other host was checked, and so no oxide or nitride.", "definitions": "Strain and stress are positive in tension. The conventional cell's a lies along x and its b in the plane of x and y, and tensors are listed as xx, yy, zz, yz, xz and xy. The elastic dipole is minus the formation energy's slope in the strain, with the atoms' chemical potentials fixed. The relaxation volume is that energy's slope in the pressure, where 1 Å³ is 6.24 meV/GPa. It's the crystal's change of volume at a fixed number of sites. An atom's listed neighbours are only its nearest, and may leave out bonds that are over about a tenth longer. So these volumes and the series leave out the new site that a vacancy's atom may take elsewhere, which its formation volume and enthalpy would include. A charged defect's values depend on where its electrons go, and have the Fermi level tied to the valence band's top unless they name the conduction band. Where a strain splits either edge, dipoles and slopes take its mean, while the series takes the highest valence state and the lowest conduction one. Under biaxial strain the crystal is a film on the named plane with a free face, and under uniaxial stress a bar along the named direction with free sides, both by linear elasticity. Slopes are for the printed orientation under each equivalent plane or direction. The series takes at each sign the one that lowers the energy most, as if the defect could turn. Each charge is oriented and turned by itself, so the difference of two charges' printed slopes needn't be a level's. The values hold only for the printed form and its copies under the host's symmetry. Any form on an unlike site or along an unlike bond (basal instead of along c, or the reverse) wasn't strained, though it can lie close in energy and have slopes of the other sign.", "notes": ["By the search it can also take the charge 0 and +1, at which it wasn't strained."], "host_crystal": {"space_group": "P6_3mc", "a_b_c_Å": {"HSE06": [3.105, 3.105, 4.968], "DD-r²SCAN": [3.094, 3.094, 4.951], "r²SCAN": [3.107, 3.107, 4.979]}, "volume_per_atom_Å3": {"HSE06": 10.37, "DD-r²SCAN": 10.26, "r²SCAN": 10.41}, "bulk_modulus_GPa": {"HSE06": 212, "DD-r²SCAN": 220, "r²SCAN": 210}, "elastic_constants_in_HSE06_GPa": {"C11": 406, "C12": 140, "C13": 110, "C33": 381, "C44": 123, "C66": 133}, "band_gap_eV": {"HSE06": 5.62, "DD-r²SCAN": 6.79, "r²SCAN": 4.91}, "gap_under_pressure_meV_per_GPa": {"HSE06": 43.7, "DD-r²SCAN": 43.8, "r²SCAN": 42.1, "G₀W₀": 47.5}, "dipole_to_add_per_unit_charge_for_the_conduction_band_in_HSE06_eV": [12.2, 12.2, 4.4, 0.0, 0.0, 0.0]}, "states": [{"charge": -1, "net_spin_μB": 2, "structure_in_HSE06": {"point_group_within_0.04_Å": "m", "in_words": "One Y has 3 N at 2.10 to 2.18 Å, 1 N at 2.37 Å, 1 N at 2.58 Å and 2 Al at 2.91 Å, and lies 0.45 Å from a site of Al, which in the perfect crystal has 4 neighbours at a mean 1.89 Å. A site of Al, which in the perfect crystal has 4 neighbours at a mean 1.89 Å, is empty, with 4 N at 1.96 to 2.13 Å from its middle. The host's other largest moves are N by 0.45 Å, N by 0.31 Å and N by 0.31 Å. The largest moments, in μB, are 0.66 on N, 0.66 on N and 0.22 on N.", "nearest_atoms_Å": ["Y 0.71 -0.41 1.03", "N -1.10 0.64 0.88", "N 1.04 -0.60 -1.52", "N -2.48 -0.60 -1.67", "N -0.72 2.45 -1.67", "N 2.64 0.57 0.77", "N 0.83 -2.57 0.77", "N 0.82 -0.47 3.39", "Al 2.51 0.43 -1.10", "Al 0.89 -2.39 -1.10"]}, "Bader_charges_and_volumes_in_HSE06": "Y +2.02 e and 12.7 Å³; the perfect host's Al +2.48 e and 3.7 Å³; the perfect host's N -2.48 e and 17.0 Å³", "elastic_dipole_eV": {"HSE06": [30.2, 28.7, 2.6, 2.4, -4.2, -1.3], "DD-r²SCAN": [31.4, 30.2, 3.8, 2.6, -4.5, -1.0], "r²SCAN": [30.0, 28.1, 1.8, 2.3, -3.9, -1.6]}, "relaxation_volume_Å3": {"HSE06": 14.6, "DD-r²SCAN": 15.0, "r²SCAN": 14.4}, "relaxation_volume_with_the_Fermi_level_at_the_conduction_band_Å3": {"HSE06": 7.6, "DD-r²SCAN": 8.0, "r²SCAN": 7.6}, "slopes_of_the_formation_energy": {"meV_per_%_of_biaxial_strain": {"(0 0 1)": {"HSE06": -574, "DD-r²SCAN": -595, "r²SCAN": -571}}, "meV_per_%_of_strain_under_uniaxial_stress": {"[1 0 0], [0 1 0]": {"HSE06": -213, "DD-r²SCAN": -219, "r²SCAN": -216}, "[1 1 0]": {"HSE06": -185, "DD-r²SCAN": -197, "r²SCAN": -180}}}}, {"charge": -2, "net_spin_μB": 1, "structure_in_HSE06": {"point_group_within_0.04_Å": "m", "in_words": "One Y has 4 N at 2.17 to 2.26 Å and 4 Al at 3.02 to 3.03 Å, and lies 0.48 Å from a site of Al, which in the perfect crystal has 4 neighbours at a mean 1.89 Å. A site of Al, which in the perfect crystal has 4 neighbours at a mean 1.89 Å, is empty, with 4 N at 2.01 to 2.15 Å from its middle. The host's other largest moves are N by 0.66 Å, Al by 0.40 Å and N by 0.35 Å. The largest moments, in μB, are 0.68 on N.", "nearest_atoms_Å": ["Y -0.66 0.38 -1.04", "N -1.07 0.62 1.08", "N 2.34 0.61 0.36", "N 0.64 -2.33 0.36", "N 0.66 -0.38 3.19", "N 0.95 -0.55 -2.15", "N -2.52 -0.45 -2.03", "N -0.87 2.41 -2.03", "Al -0.95 0.55 3.14", "Al 2.34 0.48 -1.45", "Al -2.56 -0.41 1.17", "Al -0.92 2.42 1.17", "Al 0.75 -2.27 -1.45"]}, "Bader_charges_and_volumes_in_HSE06": "Y +2.05 e and 13.1 Å³", "elastic_dipole_eV": {"HSE06": [29.8, 30.1, -1.3, 3.7, -6.4, 0.3], "DD-r²SCAN": [30.7, 31.0, -0.9, 4.0, -7.0, 0.3], "r²SCAN": [29.4, 29.7, -1.8, 3.7, -6.4, 0.3]}, "relaxation_volume_Å3": {"HSE06": 13.8, "DD-r²SCAN": 13.7, "r²SCAN": 13.6}, "relaxation_volume_with_the_Fermi_level_at_the_conduction_band_Å3": {"HSE06": -0.2, "DD-r²SCAN": -0.3, "r²SCAN": 0.1}, "slopes_of_the_formation_energy": {"meV_per_%_of_biaxial_strain": {"(0 0 1)": {"HSE06": -606, "DD-r²SCAN": -622, "r²SCAN": -601}}, "meV_per_%_of_strain_under_uniaxial_stress": {"[1 0 0], [0 1 0]": {"HSE06": -213, "DD-r²SCAN": -219, "r²SCAN": -212}, "[1 1 0]": {"HSE06": -219, "DD-r²SCAN": -225, "r²SCAN": -219}}}}, {"charge": -3, "net_spin_μB": 0, "structure_in_HSE06": {"point_group_within_0.1_Å": "m", "in_words": "One Y has 3 N at 2.07 to 2.19 Å, 2 N at 2.46 to 2.47 Å and 2 Al at 2.86 Å, and lies 0.58 Å from a site of Al, which in the perfect crystal has 4 neighbours at a mean 1.89 Å. A site of Al, which in the perfect crystal has 4 neighbours at a mean 1.89 Å, is empty, with 3 N at 2.08 to 2.12 Å and 1 N at 2.55 Å from its middle. The host's other largest moves are N by 0.73 Å, Al by 0.36 Å, N by 0.32 Å and N by 0.32 Å.", "nearest_atoms_Å": ["Y -0.69 -0.40 0.97", "N 1.03 0.59 1.55", "N 0.68 2.38 -1.59", "N 2.40 -0.60 -1.59", "N -1.09 -0.63 -1.46", "N -0.84 -2.58 0.82", "N -2.66 0.57 0.82", "N -0.88 -0.51 3.42", "Al -0.90 -2.41 -1.06", "Al -2.54 0.43 -1.06", "Al 0.74 0.43 3.64"]}, "Bader_charges_and_volumes_in_HSE06": "Y +2.03 e and 12.9 Å³", "elastic_dipole_eV": {"HSE06": [41.5, 42.8, -9.4, 3.1, 5.4, -1.1], "DD-r²SCAN": [43.1, 44.3, -9.4, 3.4, 5.8, -1.1], "r²SCAN": [41.1, 42.4, -10.2, 3.2, 5.5, -1.1]}, "relaxation_volume_Å3": {"HSE06": 17.2, "DD-r²SCAN": 17.2, "r²SCAN": 17.0}, "relaxation_volume_with_the_Fermi_level_at_the_conduction_band_Å3": {"HSE06": -3.8, "DD-r²SCAN": -3.9, "r²SCAN": -3.3}, "slopes_of_the_formation_energy": {"meV_per_%_of_biaxial_strain": {"(0 0 1)": {"HSE06": -897, "DD-r²SCAN": -927, "r²SCAN": -891}}, "meV_per_%_of_strain_under_uniaxial_stress": {"[1 0 0], [1 1 0]": {"HSE06": -310, "DD-r²SCAN": -322, "r²SCAN": -310}, "[0 1 0]": {"HSE06": -335, "DD-r²SCAN": -346, "r²SCAN": -334}}}}], "levels": [{"transition": "(-1/-2)", "notes": ["These charges' lowest forms are different centres, on unlike sites, along unlike axes or with their parts exchanged. So this level and its shifts hold only if the defect can move from one to the other."], "above_the_valence_band_eV": {"HSE06": 2.3, "DD-r²SCAN": 2.84, "r²SCAN": 1.82}, "growth_of_its_distance_from_the_valence_band_meV_per_GPa": {"HSE06": -6, "DD-r²SCAN": -8, "r²SCAN": -5}, "growth_of_its_distance_from_the_conduction_band_meV_per_GPa": {"HSE06": 49, "DD-r²SCAN": 52, "r²SCAN": 47}}, {"transition": "(-2/-3)", "notes": ["These charges' lowest forms are different centres, on unlike sites, along unlike axes or with their parts exchanged. So this level and its shifts hold only if the defect can move from one to the other."], "above_the_valence_band_eV": {"HSE06": 2.87, "DD-r²SCAN": 3.49, "r²SCAN": 2.43}, "growth_of_its_distance_from_the_valence_band_meV_per_GPa": {"HSE06": 22, "DD-r²SCAN": 22, "r²SCAN": 21}, "growth_of_its_distance_from_the_conduction_band_meV_per_GPa": {"HSE06": 22, "DD-r²SCAN": 22, "r²SCAN": 21}}], "agreement_of_the_methods": "Each of the defect's volumes and slopes has 3 methods. Of the 18 that aren't close to zero, they agree on every sign, and their range is a median 4% of the largest size. They agree on the order of the charges' volumes.", "series_in_HSE06": {"hydrostatic_pressure": {"volume_change_%": [-1.5, 0.0, 1.5], "pressure_GPa": [3.27, 0.0, -3.08], "band_gap_eV": [5.761, 5.623, 5.485], "charge_-1": {"change_in_formation_energy_meV": [284, 0, -295], "mean_distance_from_Y_to_its_3_nearest_N_Å": [2.149, 2.155, 2.161], "mean_distance_from_an_empty_site_of_Al_to_its_neighbours_Å": [2.044, 2.077, 2.11]}, "charge_-2": {"change_in_formation_energy_meV": [264, 0, -277], "mean_distance_from_Y_to_its_4_nearest_N_Å": [2.209, 2.216, 2.223], "mean_distance_from_an_empty_site_of_Al_to_its_neighbours_Å": [2.042, 2.069, 2.095]}, "charge_-3": {"change_in_formation_energy_meV": [333, 0, -344], "mean_distance_from_Y_to_its_3_nearest_N_Å": [2.146, 2.153, 2.16], "mean_distance_from_an_empty_site_of_Al_to_its_neighbours_Å": [2.18, 2.204, 2.228]}, "(-1/-2)_between_different_centres_above_the_valence_band_eV": [2.278, 2.297, 2.315], "(-2/-3)_between_different_centres_above_the_valence_band_eV": [2.942, 2.873, 2.806]}, "biaxial_strain_on_(0 0 1)": {"strain_%": [-2.0, -1.0, 0.0, 1.0, 2.0], "stress_GPa": [-10.51, -5.05, 0.0, 4.65, 8.92], "volume_change_per_unit_strain": 1.42, "band_gap_eV": [6.014, 5.84, 5.623, 5.405, 5.189], "rise_of_the_valence_top_beyond_its_mean_slope_meV": [28, -2, 0, -4, -15], "charge_-1": {"change_in_formation_energy_meV": [1060, 564, 0, -580, -1168], "mean_distance_from_Y_to_its_3_nearest_N_Å": [2.128, 2.142, 2.155, 2.169, 2.183], "mean_distance_from_an_empty_site_of_Al_to_its_neighbours_Å": [2.005, 2.042, 2.077, 2.112, 2.146]}, "charge_-2": {"change_in_formation_energy_meV": [1046, 585, 0, -621, -1271], "mean_distance_from_Y_to_its_4_nearest_N_Å": [2.221, 2.217, 2.216, 2.217, 2.221], "mean_distance_from_an_empty_site_of_Al_to_its_neighbours_Å": [2.016, 2.042, 2.069, 2.095, 2.121]}, "charge_-3": {"change_in_formation_energy_meV": [1663, 892, 0, -891, -1772], "mean_distance_from_Y_to_its_3_nearest_N_Å": [2.13, 2.141, 2.153, 2.167, 2.18], "mean_distance_from_an_empty_site_of_Al_to_its_neighbours_Å": [2.162, 2.182, 2.204, 2.227, 2.251]}, "(-1/-2)_between_different_centres_above_the_valence_band_eV": [2.283, 2.318, 2.297, 2.256, 2.194], "(-2/-3)_between_different_centres_above_the_valence_band_eV": [3.49, 3.181, 2.873, 2.603, 2.372]}, "uniaxial_stress_along_[1 0 0]_unless_another_is_named": {"strain_%": [-1.0, 0.0, 1.0], "stress_GPa": [-3.53, 0.0, 3.35], "volume_change_per_unit_strain": 0.51, "band_gap_eV": [5.698, 5.623, 5.544], "charge_-1": {"direction": ["[1 1 0]", null, "[1 0 0]"], "change_in_formation_energy_meV": [174, 0, -221], "mean_distance_from_Y_to_its_3_nearest_N_Å": [2.152, 2.155, 2.161], "mean_distance_from_an_empty_site_of_Al_to_its_neighbours_Å": [2.057, 2.077, 2.086]}, "charge_-2": {"direction": ["[1 0 0]", null, "[1 1 0]"], "change_in_formation_energy_meV": [203, 0, -226], "mean_distance_from_Y_to_its_4_nearest_N_Å": [2.216, 2.216, 2.216], "mean_distance_from_an_empty_site_of_Al_to_its_neighbours_Å": [2.059, 2.069, 2.078]}, "charge_-3": {"direction": ["[1 0 0]", null, "[0 1 0]"], "change_in_formation_energy_meV": [301, 0, -340], "mean_distance_from_Y_to_its_3_nearest_N_Å": [2.149, 2.153, 2.158], "mean_distance_from_an_empty_site_of_Al_to_its_neighbours_Å": [2.196, 2.204, 2.212]}, "(-1/-2)_between_different_centres_above_the_valence_band_eV": [2.326, 2.297, 2.292], "(-2/-3)_between_different_centres_above_the_valence_band_eV": [2.97, 2.873, 2.759]}}, "run_times": ["HSE06 relaxation and search for lower states of the perfect supercell, in the DFT code (300 atoms): 30 s on one H100.", "HSE06 relaxation and search for lower states, in the DFT code, 3 runs (299 atoms): 33 to 58 s each on one H100.", "HSE06 relaxations and searches for lower states under strain of the perfect supercell, in the DFT code, 5 runs (300 atoms): 50 to 97 s each on one H200.", "HSE06 relaxations and searches for lower states under strain, in the DFT code, 3 runs (299 atoms): 195 to 234 s each on one H100.", "DD-r²SCAN relaxation and search for lower states of the perfect supercell, in the DFT code (300 atoms): 43 s on one H200.", "DD-r²SCAN relaxation and search for lower states, in the DFT code, 3 runs (299 atoms): 45 to 61 s each on one H100.", "r²SCAN relaxation and search for lower states of the perfect supercell, in the DFT code (300 atoms): 66 s on 16 vCPUs (AMD EPYC).", "r²SCAN relaxation and search for lower states, in the DFT code, 3 runs (299 atoms): 111 to 1,156 s each on 16 vCPUs (AMD EPYC, Intel Xeon)."]}